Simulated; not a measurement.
{"formula": "Ba3VBS7", "space_group": "Pnma", "property": "Bader charges", "method": {"name": "r²SCAN+rVV10, with Bader's analysis of the density", "program": "our DFT code", "known_error": "In our tests on over 100 crystals, our DFT code's and VASP's mean charges of an element differed by 0.01 e in the median, and by about 0.3 e at most, in perchlorates, where our DFT code's match a calculation with all the electrons."}, "notes": ["Sites are numbered by element in the order of the structure's list, and are given only where an element's atoms differ by 0.05 e or more.", "A Bader charge is not an oxidation state: in a salt it's usually smaller, and in an alloy it also counts how the atoms share the space.", "Our own script averages the atoms' charges, and gives any maximum of the density on a bond between two like atoms of a non-metal or metalloid to those atoms.", "The remaining notes are on the crystal's structure and ground state.", "The gap in r²SCAN+rVV10 is typically 20 to 30% too narrow, by our tests."], "structure": {"cell": {"a": 8.863, "b": 6.599, "c": 21.167}, "sites": [["Ba", "4c", 0.0075, 0.25, 0.1037], ["Ba", "4c", 0.412, 0.25, 0.7751], ["Ba", "4c", 0.4911, 0.25, 0.0774], ["V", "4c", 0.2373, 0.25, 0.9424], ["B", "4c", 0.2621, 0.25, 0.2258], ["S", "4c", 0.0953, 0.25, 0.8604], ["S", "4c", 0.2076, 0.25, 0.3091], ["S", "4c", 0.4744, 0.25, 0.9197], ["S", "8d", 0.2038, 0.5084, 1.0005], ["S", "8d", 0.2189, 0.5159, 0.6815]], "relaxed_in": "r²SCAN+rVV10", "starting_structure": "a guess, made by putting other elements into another crystal's structure, and relaxing or resizing it with learned potentials"}, "values": {"mean_charges_e": {"Ba": 1.52, "V": 1.59, "B": 1.74, "S": -1.13}, "charges_of_unlike_sites_e": {"S1": -1.01, "S2": -1.36, "S3": -1.01, "S4": -0.94, "S5": -1.31}, "mean_basin_volumes_Å3": {"Ba": 26.5, "V": 9.4, "B": 4.7, "S": 30.8}}, "ground_state": {"method": "r²SCAN+rVV10", "program": "our DFT code", "energy_above_hull_meV_per_atom": 0, "magnetic_order": "none"}, "run_times": {"this_property": ["Our DFT code, r²SCAN+rVV10 single point with Bader charges (48 atoms, 40 k-points): 65 s on 16 vCPUs (AMD EPYC)."]}}